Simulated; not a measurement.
{"material": "R3m NiS(02-21) on Pa-3 PtAs₂(110)", "family": "metals on semiconductors and insulators", "design": {"substrate": "PtAs2", "film": "NiS", "fit": 1}, "method": "One abrupt interface between two stoichiometric slabs in vacuum, at 0 K, with the film strained to the substrate. Indices are on the axes of each space group's standard setting. Each crystal was relaxed beforehand in r²SCAN+rVV10 in VASP. The learned potential PET-MAD ranked its faces and endings, and with D3 chose the arrangement, and but for magnetic metals and some other magnets set the film's thinning and inner displacements and each slab's far face, which DFT holds as they are. r²SCAN+rVV10 in our DFT code (PAW, 480 eV, dipole correction) relaxed up to 6 Å on each side of the interface, and the same atoms of each slab alone, for up to three pairs of endings. The values are those of the pair with the highest work of separation less the cost of its two cuts, which is the potential's less what the bare slabs gain in DFT. Band edges are those of the unstrained bulk crystals in HSE06, plus any spin–orbit shift, lined up by the atoms' potentials in each slab's middle, and followed to the interface along any field there. The spin–orbit shifts of PtAs₂ are from r²SCAN in VASP.", "check_against_measurements": {"summary": "The barriers were compared with published measurements on 249 pairs, whatever face was measured and with a pair's two barriers related by its measured gap, and were 0.45 eV off for electrons and 0.53 for holes (root mean square), with the largest misses on wide gaps. Their differences between two substrates under one metal beat predicting none, though for electrons only narrowly without the gaps of over 5 eV, but those between two metals on one substrate didn't: they were 0.44 eV off against 0.38, though 70% of those measured at 0.2 eV or more had the right sign. The works were compared with those of 62 pairs, mostly from liquid drops on ceramics or glass and then raised by 28% (the median by which the solid metals' calculated surface energies exceed their liquids' measured surface tensions), and were 0.76 J/m² too high on average, most of all on nitrides, SiC and diamond, and their differences were worse than predicting none (1.04 against 0.54 J/m²). The dipole is unchecked. Where two metals' barriers were calculated to differ by 0.65 eV or more, the measured difference was typically a third of that, so a ranking of metals is the calculation's, and may not hold in real contacts. The 25 electron barriers that were calculated at 0.6 eV or less, with 1.5 eV or more for holes, were 0.5 eV too low on average. About a fifth of the library was added after this comparison: most of its magnets, ordered alloys and semimetals, every crystal of over 24 atoms, and those with Pr, Nd or a noble gas. Eleven electron barriers with those metals, seven of them Cr's, were then 0.77 eV off, or 0.43 without Cr on BN, which was 2.2 eV too low. Three more were stopped unfinished.", "properties": {"electron barrier": {"bar": "missed, with an error in a change of substrate of 0.63 eV, against a bar of 0.40 and 1.31 for predicting no change", "least_change_taken_as_resolved": "0.65 eV"}, "hole barrier": {"bar": "missed, with an error in a change of substrate of 0.80 eV, against a bar of 0.40 and 1.71 for predicting no change", "least_change_taken_as_resolved": "0.8 eV"}}, "failed": {"a barrier's change between two metals on one substrate": "an error of 0.44 eV, against a bar of 0.40 and 0.38 for predicting no change", "work of separation": "an error in a change of 1.04 J/m², against a bar of 0.45 and 0.54 for predicting no change"}}, "known_limit": "Against measurements of liquid metals on crystals with a gap, this method's works of separation did worse than predicting no change. They are those of ideal, clean faces, and can be many times the measured ones, above all on diamond, SiC and nitrides.", "warnings": ["Nothing tests how far the two crystals would react in time, or whether this interface could be grown. Other faces, endings or oxygen contents can give very different values."], "caution": "Some of these results are doubtful; see the notes after them.", "substrate": {"formula": "PtAs2", "space_group": "Pa-3", "lattice_lengths_A": [5.996, 5.996, 5.996], "face": "(110)", "cells_in_the_ending": 1, "outer_planes_before_relaxing": "As, Pt₂As₂ at 1.0 Å, As₂ at 2.0 Å (the cut goes through a plane of As₂, and leaves it partly filled, with As)", "on_the_relaxed_bare_face": "each element's outermost atom lies at a depth of 0.0 Å for As and 1.1 Å for Pt", "hse06_gap_eV": 0.64, "r2scan_rvv10_gap_without_spin_orbit_coupling_eV": 0.44, "spin_orbit_coupling_included": true, "bare_ionisation_energy_eV": 5.22, "bare_electron_affinity_eV": 4.58}, "film": {"formula": "NiS", "space_group": "R3m", "lattice_lengths_A": [9.471, 9.471, 3.118], "face": "(02-21)", "cells_in_the_ending": 1, "outer_planes_before_relaxing": "Ni, S₂ at 0.9 Å, Ni₂ at 1.2 Å, S at 1.7 Å", "on_the_relaxed_bare_face": "each element's outermost atom lies at a depth of 0.0 Å for S and 0.6 Å for Ni", "note": "The lattice lengths are the unstrained crystal's, and the bare levels the strained film's.", "bare_work_function_eV": 5.39}, "fit": "3 cells of NiS(02-21) on 2 of PtAs₂(110), with [10-1-2] along [001], in 101.7 Å² and 222 atoms; the film is strained by +3.4% and +0.8% in the plane and −1.5% along its normal", "values": {"electron_barrier_eV": 0.24, "hole_barrier_eV": 0.4, "work_of_separation_J_per_m2": 1.51, "shortest_distance_across_A": 2.26, "interface_dipole_eV": 0.58}, "standard_errors": {}, "definitions": {"electron_barrier_eV": "The substrate's conduction edge less the Fermi level.", "hole_barrier_eV": "The Fermi level less the substrate's valence edge.", "work_of_separation_J_per_m2": "The energy to part the interface into two relaxed slabs, with the film still strained.", "shortest_distance_across_A": "The shortest distance between an atom of the substrate and one of the film.", "interface_dipole_eV": "How far joining raises the film's levels against the substrate's, from where a common vacuum level puts them."}, "search": ["the learned potential PET-MAD, with D3's dispersion, relaxed 32 placings, and has a work of separation of 1.62 J/m² for this one", "PtAs₂ ends, before relaxing and in one cell of its face, in As, Pt₂As₂ at 1.0 Å, As₂ at 2.0 Å (the cut goes through a plane of As₂, and leaves it partly filled, with As)", "NiS ends, before relaxing and in one cell of its face, in Ni, S₂ at 0.9 Å, Ni₂ at 1.2 Å, S at 1.7 Å"], "other_endings": [], "bonding": "shortest distance across 2.26 Å (Ni–As, the film's atom first); contacts within 1.17 times their covalent radii and 0.7 Å of both atoms' shortest: Ni–As 6.9 per nm² at 2.26–2.54 Å, S–As 1.0 per nm² at 2.29 Å, S–Pt 3.9 per nm² at 2.42–2.71 Å, Ni–Pt 3.9 per nm² at 2.56–2.71 Å", "structure": {"cell_A": [[5.996, 0.0, 0.0], [0.0, 16.959, 0.0], [0.0, 0.0, 48.0]], "symbols": "As Pt Pt As As As As Pt Pt As As As As Pt Pt As As As As Pt Pt As As As As Pt Pt As As As As Pt Pt As As As As Pt Pt As As As As Pt Pt As As As As Pt Pt As As As As Pt Pt As As As As Pt Pt As As As As Pt Pt As As As As Pt Pt As As As As Pt Pt As As As As Pt Pt As As As As Pt Pt As As As As Pt Pt As As As As Pt Pt As As As As Pt Pt As As As As Pt Pt As As As As Pt Pt As As As As Pt Pt As As As S Ni Ni S S Ni S Ni Ni S S Ni S Ni Ni S S Ni S Ni Ni S S Ni S Ni Ni S S Ni S Ni Ni S S Ni S Ni Ni S S Ni S Ni Ni S S Ni S Ni Ni S S Ni S Ni Ni S S Ni S Ni Ni S S Ni S Ni Ni S S Ni S Ni Ni S S Ni S Ni Ni S S Ni S Ni Ni S S Ni", "substrate_atoms": 132, "positions_from_the_learned_potential_A": [[3.77, 0.87, 6.55], [0.06, 4.23, 7.67], [5.86, 0.21, 7.64], [2.27, 5.17, 7.36], [3.79, 3.2, 7.59], [2.26, 0.06, 8.35], [5.27, 6.43, 8.46], [2.99, 2.12, 9.72], [3.0, 6.35, 9.51], [5.27, 1.18, 9.74], [0.74, 3.08, 9.64], [0.68, 6.37, 10.5], [3.68, 4.28, 10.75], [6.0, 16.93, 11.75], [5.99, 4.26, 11.72], [2.3, 0.93, 11.77], [3.69, 7.46, 11.71], [2.3, 4.24, 12.72], [5.3, 2.12, 12.87], [3.0, 6.36, 13.86], [3.0, 2.12, 13.86], [5.3, 5.37, 13.86], [0.7, 7.35, 13.86], [0.7, 2.12, 14.84], [3.7, 0.0, 14.99], [0.0, 4.24, 15.98], [0.0, 0.0, 15.98], [2.3, 5.23, 15.98], [3.7, 3.25, 15.98], [2.3, 0.0, 16.96], [5.3, 6.36, 17.11], [3.0, 2.12, 18.1], [3.0, 6.36, 18.1], [5.3, 1.13, 18.1], [0.7, 3.11, 18.1], [0.7, 6.36, 19.08], [3.7, 4.24, 19.23], [0.0, 0.0, 20.22], [0.0, 4.24, 20.22], [2.3, 0.99, 20.22], [3.7, 7.49, 20.22], [2.3, 4.24, 21.2], [5.3, 2.12, 21.35], [3.0, 6.36, 22.34], [3.0, 2.12, 22.34], [5.3, 5.37, 22.34], [0.7, 7.35, 22.34], [0.7, 2.12, 23.32], [3.7, 0.0, 23.47], [0.02, 4.26, 24.45], [0.0, 16.95, 24.46], [2.32, 5.25, 24.48], [3.71, 3.28, 24.43], [2.3, 0.0, 25.43], [5.34, 6.37, 25.65], [3.05, 2.14, 26.53], [3.02, 6.37, 26.65], [5.33, 1.14, 26.57], [0.75, 3.09, 26.49], [0.72, 6.36, 27.67], [3.87, 4.28, 27.69], [5.99, 16.9, 28.58], [0.15, 4.14, 28.61], [2.21, 0.99, 28.64], [3.72, 7.47, 28.88], [2.4, 3.57, 29.45], [3.77, 9.35, 6.55], [0.06, 12.71, 7.67], [5.86, 8.69, 7.64], [2.27, 13.65, 7.36], [3.79, 11.68, 7.59], [2.26, 8.54, 8.35], [5.27, 14.91, 8.46], [2.99, 10.6, 9.72], [3.0, 14.83, 9.51], [5.27, 9.66, 9.74], [0.74, 11.56, 9.64], [0.68, 14.85, 10.5], [3.68, 12.76, 10.75], [6.0, 8.45, 11.75], [5.99, 12.74, 11.72], [2.3, 9.41, 11.77], [3.69, 15.94, 11.71], [2.3, 12.72, 12.72], [5.3, 10.6, 12.87], [3.0, 14.84, 13.86], [3.0, 10.6, 13.86], [5.3, 13.85, 13.86], [0.7, 15.82, 13.86], [0.7, 10.6, 14.84], [3.7, 8.48, 14.99], [0.0, 12.72, 15.98], [0.0, 8.48, 15.98], [2.3, 13.7, 15.98], [3.7, 11.73, 15.98], [2.3, 8.48, 16.96], [5.3, 14.84, 17.11], [3.0, 10.6, 18.1], [3.0, 14.84, 18.1], [5.3, 9.61, 18.1], [0.7, 11.59, 18.1], [0.7, 14.84, 19.08], [3.7, 12.72, 19.23], [0.0, 8.48, 20.22], [0.0, 12.72, 20.22], [2.3, 9.47, 20.22], [3.7, 15.97, 20.22], [2.3, 12.72, 21.2], [5.3, 10.6, 21.35], [3.0, 14.84, 22.34], [3.0, 10.6, 22.34], [5.3, 13.85, 22.34], [0.7, 15.82, 22.34], [0.7, 10.6, 23.32], [3.7, 8.48, 23.47], [5.98, 12.72, 24.44], [0.0, 8.47, 24.46], [2.29, 13.7, 24.45], [3.69, 11.74, 24.44], [2.31, 8.45, 25.44], [5.27, 14.83, 25.58], [2.98, 10.59, 26.54], [2.97, 14.82, 26.58], [5.27, 9.58, 26.58], [0.67, 11.53, 26.52], [0.65, 14.72, 27.57], [3.68, 12.71, 27.68], [5.92, 8.52, 28.71], [5.93, 12.56, 28.64], [2.25, 9.41, 28.62], [3.7, 16.07, 28.64], [2.16, 12.51, 29.52], [1.81, 11.62, 41.45], [5.85, 12.17, 40.82], [1.95, 13.66, 40.83], [4.92, 10.15, 40.91], [4.16, 13.85, 40.91], [2.79, 10.24, 40.04], [0.79, 13.07, 39.06], [4.7, 13.75, 38.73], [4.84, 9.61, 38.73], [3.77, 11.65, 38.41], [1.13, 9.79, 38.41], [1.7, 11.78, 37.5], [3.74, 8.9, 36.75], [1.67, 9.62, 36.24], [3.76, 11.09, 36.25], [2.73, 13.17, 35.97], [0.04, 11.29, 35.96], [0.64, 13.27, 35.1], [2.68, 10.37, 34.35], [0.58, 11.07, 33.85], [2.7, 12.59, 33.85], [5.6, 9.06, 33.46], [5.0, 12.71, 33.5], [3.5, 9.01, 32.82], [1.66, 11.78, 32.0], [5.62, 12.45, 31.34], [5.79, 8.48, 31.34], [5.08, 10.52, 30.13], [2.0, 8.69, 31.29], [2.82, 10.55, 30.55], [5.81, 5.97, 41.45], [3.85, 6.52, 40.82], [5.94, 8.0, 40.83], [2.93, 4.5, 40.91], [2.16, 8.2, 40.91], [0.79, 4.59, 40.04], [4.78, 7.42, 39.06], [2.7, 8.1, 38.73], [2.84, 3.96, 38.73], [1.77, 6.0, 38.41], [5.13, 4.14, 38.41], [5.7, 6.13, 37.5], [1.74, 3.25, 36.75], [5.67, 3.97, 36.24], [1.76, 5.43, 36.25], [0.73, 7.51, 35.97], [4.04, 5.63, 35.96], [4.61, 7.64, 35.1], [0.71, 4.76, 34.33], [4.61, 5.45, 33.82], [0.63, 6.98, 33.8], [3.82, 3.32, 33.5], [2.95, 7.02, 33.52], [1.74, 3.48, 32.86], [5.45, 6.31, 31.82], [3.39, 6.99, 31.27], [3.65, 2.84, 31.36], [2.23, 4.96, 31.28], [5.58, 2.47, 30.29], [0.07, 4.41, 31.17], [3.81, 0.31, 41.45], [1.85, 0.87, 40.82], [3.94, 2.35, 40.83], [0.93, 15.8, 40.91], [0.16, 2.54, 40.91], [4.79, 15.89, 40.04], [2.78, 1.77, 39.06], [0.7, 2.45, 38.73], [0.84, 15.26, 38.73], [5.76, 0.34, 38.41], [3.13, 15.44, 38.41], [3.7, 0.47, 37.5], [5.73, 14.55, 36.75], [3.67, 15.27, 36.24], [5.76, 16.74, 36.25], [4.72, 1.86, 35.97], [2.04, 16.94, 35.96], [2.66, 2.0, 35.07], [4.68, 16.03, 34.27], [2.6, 16.8, 33.79], [4.73, 1.28, 33.8], [1.67, 14.69, 33.49], [0.97, 1.47, 33.34], [5.61, 14.67, 32.63], [3.53, 0.57, 31.84], [1.53, 1.24, 31.14], [1.92, 13.93, 31.4], [0.77, 16.03, 30.82], [4.12, 14.03, 31.08], [4.61, 16.01, 30.7]], "relaxed_positions_A": [[3.77, 0.87, 6.55], [0.06, 4.23, 7.67], [5.86, 0.21, 7.64], [2.27, 5.17, 7.36], [3.79, 3.2, 7.59], [2.26, 0.06, 8.35], [5.27, 6.43, 8.46], [2.99, 2.12, 9.72], [3.0, 6.35, 9.51], [5.27, 1.18, 9.74], [0.74, 3.08, 9.64], [0.68, 6.37, 10.5], [3.68, 4.28, 10.75], [6.0, 16.93, 11.75], [5.99, 4.26, 11.72], [2.3, 0.93, 11.77], [3.69, 7.46, 11.71], [2.3, 4.24, 12.72], [5.3, 2.12, 12.87], [3.0, 6.36, 13.86], [3.0, 2.12, 13.86], [5.3, 5.37, 13.86], [0.7, 7.35, 13.86], [0.7, 2.12, 14.84], [3.7, 0.0, 14.99], [0.0, 4.24, 15.98], [0.0, 0.0, 15.98], [2.3, 5.23, 15.98], [3.7, 3.25, 15.98], [2.3, 0.0, 16.96], [5.3, 6.36, 17.11], [3.0, 2.12, 18.1], [3.0, 6.36, 18.1], [5.3, 1.13, 18.1], [0.7, 3.11, 18.1], [0.7, 6.36, 19.08], [3.7, 4.24, 19.23], [0.0, 0.0, 20.22], [0.0, 4.24, 20.22], [2.3, 0.99, 20.22], [3.7, 7.49, 20.22], [2.3, 4.24, 21.2], [5.3, 2.12, 21.35], [3.0, 6.36, 22.34], [3.0, 2.12, 22.34], [5.3, 5.37, 22.34], [0.7, 7.35, 22.34], [0.7, 2.12, 23.32], [3.7, 0.0, 23.47], [0.01, 4.25, 24.45], [-0.0, 16.95, 24.46], [2.31, 5.25, 24.48], [3.7, 3.27, 24.44], [2.3, -0.01, 25.44], [5.33, 6.37, 25.65], [3.02, 2.13, 26.54], [3.01, 6.37, 26.64], [5.31, 1.14, 26.58], [0.73, 3.09, 26.5], [0.72, 6.38, 27.68], [3.85, 4.28, 27.69], [5.97, 16.89, 28.58], [0.12, 4.16, 28.61], [2.17, 1.0, 28.7], [3.71, 7.49, 28.85], [2.37, 3.62, 29.45], [3.77, 9.35, 6.55], [0.06, 12.71, 7.67], [5.86, 8.69, 7.64], [2.27, 13.65, 7.36], [3.79, 11.68, 7.59], [2.26, 8.54, 8.35], [5.27, 14.91, 8.46], [2.99, 10.6, 9.72], [3.0, 14.83, 9.51], [5.27, 9.66, 9.74], [0.74, 11.56, 9.64], [0.68, 14.85, 10.5], [3.68, 12.76, 10.75], [6.0, 8.45, 11.75], [5.99, 12.74, 11.72], [2.3, 9.41, 11.77], [3.69, 15.94, 11.71], [2.3, 12.72, 12.72], [5.3, 10.6, 12.87], [3.0, 14.84, 13.86], [3.0, 10.6, 13.86], [5.3, 13.85, 13.86], [0.7, 15.82, 13.86], [0.7, 10.6, 14.84], [3.7, 8.48, 14.99], [0.0, 12.72, 15.98], [0.0, 8.48, 15.98], [2.3, 13.7, 15.98], [3.7, 11.73, 15.98], [2.3, 8.48, 16.96], [5.3, 14.84, 17.11], [3.0, 10.6, 18.1], [3.0, 14.84, 18.1], [5.3, 9.61, 18.1], [0.7, 11.59, 18.1], [0.7, 14.84, 19.08], [3.7, 12.72, 19.23], [0.0, 8.48, 20.22], [0.0, 12.72, 20.22], [2.3, 9.47, 20.22], [3.7, 15.97, 20.22], [2.3, 12.72, 21.2], [5.3, 10.6, 21.35], [3.0, 14.84, 22.34], [3.0, 10.6, 22.34], [5.3, 13.85, 22.34], [0.7, 15.82, 22.34], [0.7, 10.6, 23.32], [3.7, 8.48, 23.47], [5.98, 12.72, 24.44], [-0.0, 8.47, 24.46], [2.29, 13.7, 24.45], [3.69, 11.74, 24.44], [2.3, 8.46, 25.45], [5.29, 14.82, 25.6], [2.97, 10.59, 26.53], [2.97, 14.81, 26.59], [5.24, 9.59, 26.58], [0.66, 11.54, 26.52], [0.67, 14.71, 27.6], [3.66, 12.7, 27.68], [5.92, 8.53, 28.71], [5.91, 12.56, 28.63], [2.24, 9.43, 28.63], [3.68, 16.09, 28.65], [2.13, 12.47, 29.53], [1.86, 11.6, 41.48], [5.89, 12.15, 40.85], [1.99, 13.64, 40.86], [4.97, 10.13, 40.94], [4.21, 13.83, 40.94], [2.84, 10.22, 40.08], [0.83, 13.05, 39.09], [4.75, 13.73, 38.76], [4.88, 9.59, 38.76], [3.81, 11.63, 38.44], [1.18, 9.77, 38.44], [1.75, 11.76, 37.53], [3.78, 8.88, 36.78], [1.71, 9.6, 36.27], [3.81, 11.07, 36.28], [2.77, 13.15, 36.0], [0.09, 11.27, 35.99], [0.68, 13.27, 35.11], [2.72, 10.36, 34.36], [0.64, 11.07, 33.87], [2.72, 12.57, 33.86], [5.62, 9.08, 33.47], [5.04, 12.7, 33.5], [3.52, 9.03, 32.79], [1.71, 11.79, 32.03], [5.67, 12.48, 31.33], [5.79, 8.51, 31.34], [5.08, 10.52, 30.21], [2.0, 8.68, 31.28], [2.83, 10.54, 30.57], [5.86, 5.95, 41.48], [3.89, 6.5, 40.85], [5.99, 7.98, 40.86], [2.97, 4.48, 40.94], [2.21, 8.18, 40.94], [0.84, 4.57, 40.08], [4.83, 7.4, 39.09], [2.75, 8.08, 38.76], [2.88, 3.94, 38.76], [1.81, 5.98, 38.44], [5.18, 4.12, 38.44], [5.74, 6.11, 37.53], [1.78, 3.23, 36.78], [5.71, 3.95, 36.27], [1.81, 5.41, 36.28], [0.77, 7.49, 36.0], [4.08, 5.61, 35.99], [4.65, 7.62, 35.13], [0.72, 4.76, 34.34], [4.63, 5.47, 33.84], [0.63, 6.97, 33.82], [3.83, 3.31, 33.53], [2.99, 7.03, 33.55], [1.72, 3.5, 32.89], [5.51, 6.34, 31.84], [3.43, 7.02, 31.27], [3.54, 2.88, 31.37], [2.41, 4.98, 31.29], [5.53, 2.62, 30.38], [0.26, 4.5, 31.14], [3.86, 0.29, 41.48], [1.89, 0.85, 40.85], [3.99, 2.33, 40.86], [0.97, 15.78, 40.94], [0.21, 2.52, 40.94], [4.83, 15.87, 40.08], [2.83, 1.75, 39.09], [0.75, 2.43, 38.76], [0.89, 15.24, 38.76], [5.81, 0.32, 38.44], [3.18, 15.42, 38.44], [3.75, 0.45, 37.53], [5.78, 14.53, 36.78], [3.71, 15.25, 36.27], [5.81, 16.72, 36.28], [4.77, 1.84, 36.0], [2.09, 16.92, 35.99], [2.7, 1.97, 35.11], [4.71, 16.01, 34.27], [2.62, 16.81, 33.78], [4.75, 1.26, 33.82], [1.69, 14.7, 33.49], [0.96, 1.48, 33.33], [5.62, 14.68, 32.61], [3.55, 0.61, 31.85], [1.52, 1.22, 31.14], [1.92, 13.93, 31.39], [0.75, 16.04, 30.82], [4.14, 14.03, 31.04], [4.59, 16.03, 30.72]], "largest_force_eV_per_A": 0.061}, "notes_on_the_results": {"warnings": ["Alone, the slab of PtAs₂ has states deep in its gap, as a face that isn't fully reconstructed does. Its bare levels, the dipole and the work may therefore be far from a real surface's, and so may the line-up where the crystals hardly bond.", "Alone, the slab of NiS has rearranged, moving an atom of Ni by 1.4 Å. Its bare levels are that slab's, and the work is measured against it.", "The comparison with measurements had no search of the whole zone, and took every spin–orbit shift from r²SCAN, so it doesn't test how the edges of PtAs₂ are found here."]}, "run_times": ["structure search with the learned potential PET-MAD and D3 (222 atoms): 508 s on 16 vCPUs (Intel Xeon).", "r²SCAN+rVV10 potentials and edges of a bulk crystal in our DFT code (12 atoms): 6 s on 16 vCPUs (AMD EPYC).", "HSE06 band edges of a bulk crystal in our DFT code (12 atoms): 10 s on 16 vCPUs (AMD EPYC).", "r²SCAN+rVV10 relaxation of a slab in our DFT code, 3 runs (90 to 222 atoms): 197 to 1,669 s each on 16 vCPUs (AMD EPYC).", "r²SCAN+rVV10 single point of a slab in our DFT code (222 atoms): 390 s on 60 vCPUs (Intel Xeon).", "r²SCAN+rVV10 single point of a slab in our DFT code, 2 runs (90 to 132 atoms): 104 to 249 s each on 16 vCPUs (AMD EPYC, Intel Xeon).", "HSE06 band edges of PtAs₂, at listed points and over the zone, in our DFT code (12 atoms): 17 s on 16 vCPUs (AMD EPYC)."]}